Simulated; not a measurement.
{"subject": "Segregation of O to the Σ27 (115)[1-10] symmetric tilt boundary of Cu (fcc)", "series": ["Guests at the Σ27 (115)[1-10] symmetric tilt boundary of Cu (fcc), in which the guest changes", "O at the grain boundaries of Cu (fcc), in which the boundary changes", "O at the Σ27 (115)[1-10] symmetric tilt boundary of fcc metals, in which the host changes"], "method": "Plane-wave PAW r²SCAN, at a cutoff of 540 eV, with no spin–orbit coupling, zero-point energy or entropy. The periodic cell has 216 sites and one guest for every 1.00 nm² of the boundary, 7.6 Å from its images. Its size is fixed, and its second boundary, whose atoms are held, is 12.5 Å away. The learned potential PET-MAD proposed forms at the boundary from 68 starts. r²SCAN relaxed 7 of those forms, mostly the likeliest to be lowest. The perfect crystal, in a cell of 108 sites, was searched likewise. The starts had the guest both on sites and in holes, and an atom that it replaces goes to the perfect crystal. A guest beside a vacancy wasn't tried, and a large one may lie lower there. Relaxations ran to 0.015 eV/Å, looser than the program's default, on 3 k-points with a Gaussian smearing of 0.25 eV. Each energy is a single point on 24 k-points, at a smearing of 0.15 eV, with a search for lower electronic states, extrapolated to no smearing. In those the program solves a few k-points and interpolates to the rest, which isn't its default, and the search's trials take a coarser mesh. The other cells' meshes are about as dense. The other methods are such single points on r²SCAN's lowest structures, scaled to their own volume of Cu: PBEsol (510 eV, lengths × 0.9964) and RPBE (510 eV, lengths × 1.0269). Neighbours are an element's atoms up to 1.25 times as far as its nearest. A segregation energy is a form's energy less that of the guest's lowest form in the perfect crystal, so a negative one means that the boundary binds it. Whether the guest would dissolve or precipitate isn't tested.", "known_errors": "In our tests on 14 cases in metals, twice the area moved the lowest segregation energy by 0.04 eV on average (6% of the mean size, and at most 0.20 eV), and the change in the work of separation by 0.05 eV on average (5% of the mean size, and at most 0.39 eV). Harder searches on other potentials found a form over 0.05 eV lower, in the bulk or at the boundary, in none of 40 random cases, and on the faces in 1 of 40.", "lab_check": "This sort missed its lab check, of segregation energies in metals. Differences between guests' enthalpies in one metal were off by 0.43 eV, or 139% of their measured size. The median of three of our higher-energy boundaries stood for a polycrystal. Ours is the lowest site's energy at 0 K, while a measurement is made hot, and averages over many sites.", "clean_boundary": {"method": "r²SCAN", "crystal": "fcc", "sigma": 27, "disorientation_deg": 31.59, "energy_J_m2": 0.767, "excess_volume_A": 0.1, "work_of_separation_J_m2": 3.08, "roomiest_hole_radius_A": 1.9, "roomiest_hole_radius_in_the_bulk_A": 1.79, "repeat_in_coincidence_cells": 2, "found_by": "A search of 4,129 trials on interatomic potentials, ranked by the learned PET-MAD, varied the grains' slide, the boundary's number of atoms and its repeat, at the crystal's composition. r²SCAN relaxed the lowest candidates, and this is the lowest of those that ended soundly, or the simplest that ties with it. Another form lies within 3% of its energy."}, "in_the_perfect_crystal": [{"form": "interstitial", "r²SCAN": {"nearest_site_of_the_clean_cell_A": 1.79, "guest_to_neighbours_A": {"Cu": [1.96, 1.96, 1.96, 1.96, 1.97, 1.97]}, "guest_Voronoi_volume_A3": 7.6, "largest_move_of_the_host_A": 0.18, "guest_Bader_charge_e": -1.17}}, {"form": "in place of Cu", "r²SCAN": {"site_without_the_guest": {"neighbours": "12 Cu at a mean 2.53 Å", "Voronoi_volume_A3": 11.4}, "guest_off_that_site_A": 0.98, "guest_to_neighbours_A": {"Cu": [2.0, 2.0, 2.0, 2.01]}, "guest_Voronoi_volume_A3": 10.8, "largest_move_of_the_host_A": 0.07, "guest_Bader_charge_e": -1.06, "above_the_lowest_eV": 0.28}}], "at_the_boundary": [{"form": "interstitial, 1.7 Å from the plane", "such_places_per_nm2": 6.02, "r²SCAN": {"nearest_site_of_the_clean_cell_A": 1.66, "guest_to_neighbours_A": {"Cu": [1.97, 1.97, 2.0, 2.0, 2.1, 2.1]}, "guest_Voronoi_volume_A3": 8.4, "largest_move_of_the_host_A": 0.32, "guest_Bader_charge_e": -1.14, "segregation_energy_eV": -0.8}}, {"form": "interstitial, 2.8 Å from the plane", "such_places_per_nm2": 6.02, "r²SCAN": {"nearest_site_of_the_clean_cell_A": 1.73, "guest_to_neighbours_A": {"Cu": [1.98, 1.98, 2.01, 2.02, 2.02, 2.03]}, "guest_Voronoi_volume_A3": 8.2, "largest_move_of_the_host_A": 0.27, "guest_Bader_charge_e": -1.16, "segregation_energy_eV": -0.66}}, {"form": "interstitial, 3.4 Å from the plane", "such_places_per_nm2": 6.02, "r²SCAN": {"nearest_site_of_the_clean_cell_A": 1.65, "guest_to_neighbours_A": {"Cu": [1.98, 1.99, 1.99, 2.01, 2.06, 2.06]}, "guest_Voronoi_volume_A3": 8.3, "largest_move_of_the_host_A": 0.33, "guest_Bader_charge_e": -1.16, "segregation_energy_eV": -0.63}}, {"form": "interstitial, on the plane", "such_places_per_nm2": 6.02, "r²SCAN": {"nearest_site_of_the_clean_cell_A": 1.43, "guest_to_neighbours_A": {"Cu": [1.99, 2.0, 2.0, 2.02, 2.02, 2.43]}, "guest_Voronoi_volume_A3": 8.7, "largest_move_of_the_host_A": 0.57, "guest_Bader_charge_e": -1.12, "segregation_energy_eV": -0.53}}, {"form": "interstitial, 0.2 Å from the plane", "such_places_per_nm2": 6.02, "r²SCAN": {"nearest_site_of_the_clean_cell_A": 1.42, "guest_to_neighbours_A": {"Cu": [1.92, 1.94, 1.96, 1.96, 1.97]}, "guest_Voronoi_volume_A3": 9.2, "largest_move_of_the_host_A": 0.55, "guest_Bader_charge_e": -1.11, "segregation_energy_eV": -0.53}}, {"form": "interstitial, 1.6 Å from the plane", "such_places_per_nm2": 6.02, "r²SCAN": {"nearest_site_of_the_clean_cell_A": 1.46, "guest_to_neighbours_A": {"Cu": [1.92, 1.94, 1.94, 2.04, 2.08]}, "guest_Voronoi_volume_A3": 9.5, "largest_move_of_the_host_A": 0.51, "guest_Bader_charge_e": -1.11, "segregation_energy_eV": -0.5}}], "lowest_form": {"segregation_energy_eV": {"r²SCAN": -0.8, "PBEsol": -0.81, "RPBE": -0.67}, "agreement": "The methods agree on the sign. In r²SCAN, PBEsol and RPBE the boundary binds the guest. They span 0.14 eV, or 17% of the largest."}, "cohesion": {"method": "The cell is parted at the weakest cut that was found for the clean boundary (others may be as weak) by 13 Å of vacuum, with a dipole correction, and relaxed. The change in the work of separation is the guest's energy on the faces less that in its lowest form at the boundary (Rice and Wang's measure), so a positive one strengthens it and a negative one embrittles it. This is ideal brittle parting, with no plasticity, and it matters only as far as the guest gathers there. r²SCAN relaxed 3 of the potential's forms on the faces.", "lab_check": "This sort passed its lab check, of the sign of a guest's effect on cohesion in metals. Most of those measurements are loose, and the size of the change is unchecked.", "with_the_guest_in_its_lowest_form_on_or_just_under_either_face": {"form": "added, 0.5 Å beyond the outermost plane of a face", "r²SCAN": {"guest_to_neighbours_A": {"Cu": [1.95, 1.95, 2.0, 2.0]}, "largest_move_of_the_host_A": 0.11, "guest_Bader_charge_e": -1.09, "change_in_work_function_eV": 0.12, "segregation_energy_eV": -2.3}, "change_in_work_of_separation_eV_per_guest": {"r²SCAN": -1.51, "PBEsol": -1.59, "RPBE": -1.41}, "at_this_coverage": {"r²SCAN": {"J_m2": -0.24, "percent_of_the_clean_work": -7.9}}, "agreement": "The methods agree on the sign. In r²SCAN, PBEsol and RPBE it lowers the work of separation of the boundary. They span 0.18 eV, or 11% of the largest."}, "with_the_guest_left_where_that_cut_finds_it": {"form": "added, 0.8 Å beyond the outermost plane of a face", "r²SCAN": {"guest_to_neighbours_A": {"Cu": [1.84, 1.84, 1.93]}, "largest_move_of_the_host_A": 0.22, "guest_Bader_charge_e": -1.03, "change_in_work_function_eV": 0.31, "segregation_energy_eV": -2.02}, "change_in_work_of_separation_eV_per_guest": {"r²SCAN": -1.22, "PBEsol": -1.35, "RPBE": -1.29}, "at_this_coverage": {"r²SCAN": {"J_m2": -0.2, "percent_of_the_clean_work": -6.4}}, "agreement": "The methods agree on the sign. In r²SCAN, PBEsol and RPBE it lowers the work of this parting, which isn't the easiest. They span 0.13 eV, or 10% of the largest."}}, "structure": {"about": "The lowest form at the boundary, relaxed in r²SCAN, in Å, from the guest outwards. The boundary is normal to z.", "cell": [[7.585, 0.0, 0.0], [0.0, 13.138, 0.0], [0.0, 0.0, 24.966]], "atoms": "O 0.00 0.00 0.00; Cu 0.00 1.73 0.93; Cu 0.00 -1.96 -0.20; Cu -1.36 0.32 -1.43; Cu 1.36 0.32 -1.44; Cu 1.29 -0.56 1.55; Cu -1.30 -0.57 1.55; Cu 2.55 1.54 0.76; Cu -2.55 1.54 0.77; Cu 2.54 -1.78 -0.24; Cu -2.55 -1.79 -0.23; Cu 1.26 2.91 -0.92; Cu -1.27 2.91 -0.92; Cu -0.01 0.84 3.21; Cu 1.26 -2.18 -2.41; Cu -1.27 -2.18 -2.41; Cu 0.00 2.02 -2.91; Cu -0.01 -2.55 2.48; Cu 0.00 -0.38 -3.55; Cu 3.79 0.28 -1.24; Cu 3.79 -0.53 1.48; Cu 1.26 -3.83 0.85; Cu -1.28 -3.83 0.85; Cu 2.52 0.84 3.16; Cu -2.54 0.84 3.16; Cu 1.26 2.96 2.77; Cu -0.01 4.12 1.03; Cu -1.28 2.96 2.77; Cu -0.01 -4.05 -1.33; Cu 2.52 -2.52 2.46; Cu 2.53 2.01 -2.90; Cu -2.53 2.01 -2.90; Cu -2.54 -2.52 2.46; Cu -2.53 -0.37 -3.53; Cu 2.54 -0.37 -3.53; Cu 1.25 -1.14 4.03; Cu -1.28 -1.14 4.03; Cu 3.79 2.88 -0.92; Cu 2.51 4.04 1.01; Cu -2.54 4.04 1.01; Cu 2.51 -4.00 -1.32; Cu -2.54 -4.00 -1.32; Cu 3.79 -2.16 -2.40; Cu -0.01 4.44 -2.52; Cu -1.26 1.31 -4.95; Cu 1.27 1.31 -4.95; Cu 0.00 -2.87 -4.49; Cu 3.78 -3.79 0.83; Cu 3.78 2.95 2.75; Cu -0.01 2.63 4.88; Cu 1.26 5.39 -0.58; Cu -1.28 5.39 -0.58; Cu -0.02 0.31 5.58; Cu 3.78 -1.13 4.03; Cu 2.52 4.44 -2.52; Cu -2.54 4.44 -2.52; Cu 0.00 -5.10 2.79; Cu 1.26 -3.65 4.39; Cu -1.27 -3.65 4.39; Cu -1.26 -1.12 -5.60; Cu 1.27 -1.12 -5.60; Cu -0.01 -5.87 0.36; Cu 2.53 -2.87 -4.49; Cu 1.26 -4.64 -3.42; Cu -2.53 -2.87 -4.49; Cu -1.27 -4.64 -3.42; Cu 1.27 3.70 -4.53; Cu -1.27 3.70 -4.53; Cu 2.52 2.62 4.87; Cu -2.54 2.62 4.87; Cu 2.51 0.32 5.57; Cu -2.55 0.32 5.57; Cu -0.01 4.92 3.87; Cu -0.01 -2.09 5.98; Cu 2.53 -5.10 2.78; Cu -2.54 -5.10 2.78; Cu -3.79 1.31 -4.95; Cu 2.53 -5.86 0.36; Cu -2.55 -5.86 0.36; Cu 1.27 5.99 2.06; Cu -1.28 5.99 2.06; Cu 3.78 5.37 -0.57; Cu -0.01 -6.30 -2.09; Cu 2.52 4.91 3.87; Cu -2.54 4.91 3.87; Cu 2.52 -2.09 5.98; Cu -2.53 -2.09 5.98; Cu 3.79 -3.63 4.38; Cu -3.79 -1.11 -5.60; Cu 3.78 -4.64 -3.41; Cu 0.01 0.53 -6.94; Cu -3.79 3.69 -4.52; Cu 2.52 -6.29 -2.08; Cu -2.54 -6.28 -2.08; Cu 0.01 2.95 -6.52; Cu 1.26 1.94 6.94; Cu -1.28 1.94 6.94; Cu 3.78 5.96 2.05; Cu -2.52 0.54 -6.94; Cu 2.54 0.54 -6.94; Cu 1.26 6.08 -4.09; Cu -1.27 6.08 -4.09; Cu 1.26 4.44 5.98; Cu -1.27 4.44 5.98; Cu -1.26 -3.59 -6.57; Cu 1.27 -3.59 -6.57; Cu -2.52 2.95 -6.52; Cu 2.54 2.95 -6.52; Cu 1.26 -0.47 7.57; Cu -1.28 -0.47 7.57; Cu 0.00 -5.39 -5.50; Cu 0.00 -4.52 6.37; Cu 0.01 -1.76 -7.67; Cu 1.27 -6.20 4.80; Cu -1.27 -6.20 4.80; Cu 2.53 -5.39 -5.50; Cu -2.53 -5.39 -5.50; Cu 3.78 1.95 6.94; Cu 0.00 5.39 -6.15; Cu -2.53 -4.51 6.37; Cu 2.53 -4.51 6.37; Cu 3.79 6.08 -4.09; Cu -2.52 -1.76 -7.66; Cu 2.54 -1.76 -7.66; Cu 3.79 4.44 5.98; Cu -3.79 -3.59 -6.57; Cu 3.78 -0.46 7.57; Cu -2.53 5.39 -6.15; Cu 2.53 5.39 -6.15; Cu -1.26 -2.84 7.99; Cu 1.26 -2.84 7.99; Cu 3.79 -6.21 4.80; Cu -1.25 2.00 -8.46; Cu 1.28 2.00 -8.46; Cu 0.00 3.70 8.02; Cu 0.00 1.18 9.01; Cu 2.53 3.70 8.03; Cu -2.53 3.70 8.03; Cu -3.79 -2.84 7.99; Cu 0.01 0.06 -9.35; Cu -1.26 4.50 -8.12; Cu 1.27 4.50 -8.11; Cu 0.00 6.26 7.00; Cu 2.52 1.18 9.01; Cu -2.53 1.18 9.01; Cu -3.78 2.00 -8.46; Cu 0.01 -4.01 -8.71; Cu -2.52 0.06 -9.35; Cu 2.54 0.06 -9.35; Cu 0.00 -1.17 9.63; Cu -2.52 6.26 7.00; Cu 2.53 6.26 7.00; Cu -1.26 -6.05 -7.74; Cu 1.27 -6.05 -7.74; Cu -2.52 -4.01 -8.71; Cu 2.53 -4.01 -8.71; Cu -1.26 -5.23 8.42; Cu 1.27 -5.23 8.42; Cu -3.79 4.50 -8.12; Cu 2.53 -1.17 9.63; Cu -2.53 -1.17 9.63; Cu -1.26 -2.01 -9.79; Cu 1.27 -2.01 -9.79; Cu -3.79 -6.04 -7.74; Cu 0.01 3.36 -10.03; Cu -1.26 2.99 10.07; Cu 1.27 2.99 10.07; Cu -3.78 -5.23 8.42; Cu 0.01 -3.61 10.00; Cu -1.25 5.49 9.06; Cu 1.27 5.49 9.06; Cu -3.78 -2.01 -9.79; Cu -2.52 3.36 -10.03; Cu 2.54 3.36 -10.03; Cu -2.52 -3.61 9.99; Cu 2.54 -3.60 9.99; Cu -3.79 2.99 10.07; Cu -1.26 1.40 -11.03; Cu 1.27 1.40 -11.03; Cu -3.78 5.49 9.06; Cu 1.27 0.52 11.23; Cu -1.26 0.52 11.23; Cu 0.01 5.91 -9.74; Cu -2.52 5.91 -9.74; Cu 2.54 5.91 -9.74; Cu -1.26 -5.17 -10.46; Cu 1.27 -5.17 -10.46; Cu -3.78 1.40 -11.03; Cu 0.01 -0.66 -11.75; Cu -1.26 -2.07 11.59; Cu 1.27 -2.07 11.59; Cu -3.79 0.52 11.23; Cu 0.01 -3.21 -11.46; Cu 0.02 -6.02 10.41; Cu -2.52 -0.66 -11.75; Cu 2.54 -0.66 -11.75; Cu 0.01 4.82 11.14; Cu -2.52 -3.21 -11.46; Cu 2.54 -3.21 -11.46; Cu -3.78 -5.17 -10.46; Cu -2.51 -6.02 10.41; Cu 2.54 -6.02 10.41; Cu -3.79 -2.07 11.59; Cu -2.52 4.82 11.13; Cu 2.54 4.82 11.13; Cu 0.01 2.57 12.20; Cu -1.26 4.56 -11.70; Cu 1.27 4.56 -11.70; Cu -2.52 2.57 12.20; Cu 2.53 2.57 12.20; Cu -1.25 -4.56 11.94; Cu 1.28 -4.56 11.94; Cu -3.78 4.56 -11.70; Cu -3.78 -4.56 11.94; Cu 0.01 -6.50 -12.14; Cu -2.52 -6.50 -12.14; Cu 2.54 -6.50 -12.14"}, "run_times": ["relaxations with the learned potential PET-MAD, which propose the guest's sites, 4 runs (108 to 216 atoms): 90 to 867 s each on 16 vCPUs (AMD EPYC, Intel Xeon).", "r²SCAN relaxation, 4 runs (108 to 109 atoms): 102 to 119 s each on 8 vCPUs (AMD EPYC).", "r²SCAN single point, with a search for lower electronic states, in the DFT code, 3 runs (108 to 109 atoms): 39 to 44 s each on one H200.", "PBEsol stresses of the perfect crystal, for its lattice, in the DFT code (1 atoms): 4 s on 16 vCPUs (AMD EPYC).", "PBEsol single point, with a search for lower electronic states, in the DFT code, 2 runs (108 to 109 atoms): 24 to 27 s each on one H200.", "RPBE stresses of the perfect crystal, for its lattice, in the DFT code (1 atoms): 5 s on 16 vCPUs (AMD EPYC).", "RPBE single point, with a search for lower electronic states, in the DFT code, 2 runs (108 to 109 atoms): 30 s each on one H200.", "r²SCAN relaxation, 12 runs (216 to 217 atoms): 178 to 980 s each on 16 vCPUs (AMD EPYC, Intel Xeon, Intel Xeon Platinum 8488C).", "r²SCAN single point, with a search for lower electronic states, in the DFT code, 7 runs (216 to 217 atoms): 758 to 1,760 s each on 32 vCPUs (AMD EPYC 9755, Intel Xeon).", "PBEsol single point, with a search for lower electronic states, in the DFT code, 5 runs (216 to 217 atoms): 34 to 62 s each on one H100.", "RPBE single point, with a search for lower electronic states, in the DFT code, 5 runs (216 to 217 atoms): 38 to 60 s each on one H100.", "r²SCAN relaxation, 5 runs (216 to 217 atoms): 18 to 23 s each on one H100.", "r²SCAN single point, with a search for lower electronic states, in the DFT code, 3 runs (216 to 217 atoms): 112 to 139 s each on one H100."]}